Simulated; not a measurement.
{"property": "local vibrational modes of a defect", "host": "silicon", "formula": "Si", "defect": "Al on a site of Si paired with an interstitial Fe", "symbol": "Al_Si–Fe_i", "charge": "+1", "space_group_of_the_host": "Fd-3m", "series": ["Local modes of Al on a site of Si paired with another defect, in silicon", "Local modes of Al_Si–Fe_i in silicon, by charge", "Local modes of Al_Si–Fe_i(+1) across hosts"], "method": "Every value is calculated by DFT, and not measured, in the plane-wave PAW program VASP 6.6.1, and is in the meta-GGA r²SCAN unless it's under another method's name. The cell has 216 sites, on the lattice of r²SCAN in our DFT code, with one mean-value k-point, a cutoff of 500 eV and the PAW files Al, Fe_pv and Si. Its charge has a uniform background, and its forces no correction for that. Each run began with a rough one in PBEsol, from neutral atoms, whose mismatch in charge can set off a BRMIX warning there. The form and spin that it starts from were the lowest at this charge in HSE06, in a search of many sites, shapes and spins in our DFT code, on an earlier build, in which this charge is stable for some Fermi levels. That leaves out states whose carrier spreads into the host's bands. Such a search misses a lower form in about 4% of cases. r²SCAN relaxed that start, and moved the light atom (Al#1) by ±0.02 Å along three axes. The other force constants began as the perfect supercell's in r²SCAN, with guessed springs for new bonds. Those that a local mode needs were then calculated, by further moves along it, until at least 95% of it lay along calculated moves. That analysis is by our own code. To compare methods, r²SCAN, the screened hybrid HSE06 and the GGAs PBEsol and RPBE were each set to relax the defect in a cell of 64 sites with one k-point, and to move one light atom there along its stiffest axis. All keep that one lattice. Each method's own would change its values. There is no dispersion term, spin–orbit coupling, temperature or zero-point expansion of the lattice.", "lab_check": "For modes of heavier atoms, r²SCAN passed a check against 45 measured lines in semiconductors, with none in an oxide. It found no mode for one. Its harmonic values of the rest were 2.0% off on average and 9% at worst, and its changes between defects in one host were 8% off, with the right sign in 269 of the 270 that were over 3%. HSE06 was about 2% off, and PBEsol and RPBE 3 to 4% too low. Over both H and heavier atoms, 45 isotope shifts were 4.6% off. Most of the measured lines were read in abstracts, reviews and tables, and no mode in a gap of the host's bands was among them.", "known_error": "In four defects in silicon, a 2×2×2 k-mesh changed the local modes in this cell by at most 1.3%. But it changed the two of H beside Pt by 6% and 25%, and H beside Ag didn't converge on it, so a defect with a deep level and a soft bond can be much further off. Harder PAW files at 950 eV changed 115 defects' modes by 0.5% on average and 7% at most. Moving every atom changed three defects' by at most 0.2%. A mode near a band's edge can count as local in one cell and not in another, and one can be missed if it's weakly localised, above all in a gap, or if it lies mostly on a displaced neighbour. Under 1,000 cm⁻¹ HSE06's values, which come from its forces, are now and then rough. ", "definitions": "A local mode here lies outside the perfect crystal's phonon bands (over 1% above their top, or in a gap and 2.5% clear of them), and has at least 30% of its kinetic energy on the light atoms and their neighbours. The defect's other atoms may have modes of their own, which are given apart, and only where they were calculated and lie over 2% above the bands. The point group is that of the atoms within about 3 Å of the defect, to 0.05 Å. Modes that it makes degenerate are given as one, at their mean, since the cell's shape and its k-points can split them, and can lower the point group too. Wavenumbers are harmonic unless they're called anharmonic, and are for each element's commonest isotope. Whether a mode shows in infrared absorption or Raman scattering isn't calculated. A light atom's force constants and own wavenumbers are with every other atom held, along its three principal axes, and aren't lines of a spectrum. Its quartiles are those of the wavenumbers among which its kinetic energy along that axis is shared once all atoms move. Inside the host's bands these are rough, since they rest mostly on the perfect crystal's force constants, and are no sharp lines. A small v is a vacancy.", "notes": ["In the search this charge was not stable in r²SCAN, so it may not occur in equilibrium."], "structure_in_r²SCAN": {"shape": "One Al lies on a 4-fold site of Si, with 4 Si at 2.38 to 2.49 Å and 1 Fe at 2.44 Å. One Fe lies between the sites, with 9 Si at 2.43 to 2.88 Å and 1 Al at 2.44 Å. Those two atoms are 2.44 Å apart.", "point_group": "Cs", "atoms_Å": {"Al#1": "0.000 0.000 0.000", "Si#2": "-1.325 1.397 -1.395", "Fe#3": "1.552 -1.334 1.335", "Si#4": "-1.257 -1.482 1.483", "Si#5": "1.550 1.275 1.473", "Si#6": "1.548 -1.472 -1.278"}, "largest_force_left_eV/Å": 0.007}, "electrons_in_r²SCAN": {"net_spin_μB": 4, "moments_in_the_atoms'_spheres_μB": {"Fe#3": 2.78, "Si#5": 0.05, "Si#6": 0.05}, "least_gap_within_one_spin_at_the_k_point_eV": 0.47, "energies_of_other_net_spins_above_it_unrelaxed_with_64_sites_and_one_k_point_eV": {"2 μB": 0.32, "6 μB": 1.18}}, "top_of_the_host's_phonon_bands_in_r²SCAN": "519 cm⁻¹, from the force constants of a perfect cell of 216 sites.", "local_modes": "In r²SCAN none was found about Al#1, whose motion is shared among the host's own modes, or only weakly localised.", "light_atoms_in_r²SCAN": [{"atom": "Al#1", "neighbours_Å": {"Si#2": 2.378, "Fe#3": 2.444, "Si#4": 2.445, "Si#6": 2.489, "Si#5": 2.489}, "principal_axes": [{"axis": "-0.54 0.59 -0.60", "force_constant_eV/Å²": 16.9, "own_wavenumber_cm⁻¹": 413, "quartiles_cm⁻¹": [240, 480, 500]}, {"axis": "0.84 0.38 -0.38", "force_constant_eV/Å²": 8.23, "own_wavenumber_cm⁻¹": 288, "quartiles_cm⁻¹": [160, 280, 370]}, {"axis": "0.00 0.71 0.71", "force_constant_eV/Å²": 7.0, "own_wavenumber_cm⁻¹": 266, "quartiles_cm⁻¹": [150, 230, 330]}]}], "own_wavenumber_of_Al#1_along_its_stiffest_axis": {"by_method_with_64_sites_and_one_k_point_cm⁻¹": {"r²SCAN": 416, "HSE06": 433, "PBEsol": 396, "RPBE": 407}, "methods'_range_as_%_of_their_mean": 9.1}, "bonds_by_method_with_64_sites_and_one_k_point_Å": {"mean from Al#1 to Si#2 and Si#4": {"r²SCAN": 2.407, "HSE06": 2.409, "PBEsol": 2.41, "RPBE": 2.409}}, "host_crystal": {"primitive_cell_Å": ["0.0000 2.7221 -2.7221", "-2.7221 -2.7221 0.0000", "0.0000 2.7221 2.7221"], "supercell_matrices": {"216 sites": [[-3, -6, -3], [-3, 0, 3], [-3, 0, -3]], "64 sites": [[-2, -4, -2], [-2, 0, 2], [-2, 0, -2]]}}, "run_times": ["r²SCAN relaxation, force constants and local modes, in VASP, in the main cell (217 atoms): 6,981 s on 32 vCPUs (AMD EPYC).", "r²SCAN relaxation and displacements, in VASP, in the small cell (65 atoms): 677 s on 16 vCPUs (AMD EPYC).", "HSE06 relaxation and displacements, in VASP, in the small cell (65 atoms): 1,766 s on 32 vCPUs (AMD EPYC).", "PBEsol relaxation and displacements, in VASP, in the small cell (65 atoms): 259 s on 16 vCPUs (AMD EPYC).", "RPBE relaxation and displacements, in VASP, in the small cell (65 atoms): 223 s on 16 vCPUs (AMD EPYC).", "r²SCAN single point at another spin, in VASP, in the small cell, 2 runs (65 atoms): 91 to 92 s each on 16 vCPUs (AMD EPYC)."]}